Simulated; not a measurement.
{"formula": "LaAgP2Se6", "space_group": "P-31c", "property": "infrared spectrum", "method": {"name": "r²SCAN+rVV10, from the harmonic vibrations at Γ and the Born charges, with the response to a field in r²SCAN", "program": "dft", "known_error": "In our tests of r²SCAN on 200 measured infrared and Raman lines of 41 crystals, half of the frequencies were within 1.6% and nine in ten within 7%, soft ones worst, but no intensity was compared with a measurement."}, "notes": ["By symmetry, the optical modes are 4A1g + 10Eg, seen in Raman spectra alone; 5A2u + 9Eu, seen in infrared spectra alone; and 4A1u + 6A2g, seen in neither.", "Only a few kinds of bond are examined in naming a mode's motion, so it may also stretch others.", "The lines are at their harmonic, transverse frequencies, and a negative one is imaginary. Stability away from Γ wasn't calculated. Intensities are areas, averaged over directions and for a mole of the formula as it's written. A relative one has the largest as 100, and is null where symmetry forbids the line. Brackets give the direction of the field that is absorbed. Only the main shares of the kinetic energy are given.", "The remaining notes are on the crystal's structure and ground state.", "r²SCAN+rVV10 puts Cu's and Ag's filled d levels too high, so such a compound's gap is typically 0.6 to 1.1 eV too narrow, and can close."], "caution": "Some of these results are doubtful; see the notes after them.", "structure": {"cell": {"a": 6.751, "c": 13.72}, "sites": [["Ag", "2c", "1/3", "2/3", 0.25], ["La", "2a", 0, 0, 0.25], ["P", "4f", "1/3", "2/3", 0.6668], ["Se", "12i", 0.0162, 0.3668, 0.618]], "relaxed_in": "r²SCAN+rVV10", "starting_structure": "a guess, made by putting other elements into another crystal's structure, and relaxing or resizing it with learned potentials"}, "values": {"infrared_active_lines": 14, "strongest_line_cm-1": null, "as_calculated_for_the_unstable_structure": {"strongest_line_cm-1": 431, "its_intensity_km_per_mol": 1322, "total_intensity_km_per_mol": 2048, "highest_polar_longitudinal_frequency_cm-1": 451, "lines": [{"frequency_cm-1": -29, "symmetry": "A2g", "relative_intensity": null, "raman_active": false, "kinetic_energy": "Se 51%, Ag 41%"}, {"frequency_cm-1": -28, "symmetry": "A2u (∥ c)", "relative_intensity": 0, "raman_active": false, "kinetic_energy": "Se 49%, Ag 30%, La 20%"}, {"frequency_cm-1": 17, "symmetry": "Eg", "relative_intensity": null, "raman_active": true, "kinetic_energy": "Se 56%, Ag 24%", "motion": "shifts P₂Se₆ groups"}, {"frequency_cm-1": 34, "symmetry": "Eu (⊥ c)", "relative_intensity": 2, "raman_active": false, "kinetic_energy": "Ag 77%"}, {"frequency_cm-1": 36, "symmetry": "Eg", "relative_intensity": null, "raman_active": true, "kinetic_energy": "Ag 70%, Se 19%", "motion": "stretches Ag–Se"}, {"frequency_cm-1": 41, "symmetry": "A2g", "relative_intensity": null, "raman_active": false, "kinetic_energy": "Se 55%, La 35%", "motion": "shifts P₂Se₆ groups"}, {"frequency_cm-1": 55, "symmetry": "Eu (⊥ c)", "relative_intensity": 3, "raman_active": false, "kinetic_energy": "Se 81%"}, {"frequency_cm-1": 62, "symmetry": "Eg", "relative_intensity": null, "raman_active": true, "kinetic_energy": "Se 77%, La 21%"}, {"frequency_cm-1": 70, "symmetry": "A2u (∥ c)", "relative_intensity": 0, "raman_active": false, "kinetic_energy": "Ag 54%, Se 37%", "motion": "stretches Ag–Se"}, {"frequency_cm-1": 74, "symmetry": "A2g", "relative_intensity": null, "raman_active": false, "kinetic_energy": "Ag 53%, Se 39%", "motion": "stretches Ag–Se"}, {"frequency_cm-1": 87, "symmetry": "Eu (⊥ c)", "relative_intensity": 3, "raman_active": false, "kinetic_energy": "Se 77%, La 17%"}, {"frequency_cm-1": 89, "symmetry": "Eg", "relative_intensity": null, "raman_active": true, "kinetic_energy": "Se 69%, La 24%"}, {"frequency_cm-1": 92, "symmetry": "A1g", "relative_intensity": null, "raman_active": true, "kinetic_energy": "Se 100%", "motion": "bends P₂Se₆ groups"}, {"frequency_cm-1": 94, "symmetry": "A1u", "relative_intensity": null, "raman_active": false, "kinetic_energy": "Se 100%", "motion": "bends P₂Se₆ groups"}, {"frequency_cm-1": 109, "symmetry": "Eu (⊥ c)", "relative_intensity": 8, "raman_active": false, "kinetic_energy": "Se 93%", "motion": "bends P₂Se₆ groups"}, {"frequency_cm-1": 115, "symmetry": "Eg", "relative_intensity": null, "raman_active": true, "kinetic_energy": "Se 93%", "motion": "bends P₂Se₆ groups"}, {"frequency_cm-1": 124, "symmetry": "A2u (∥ c)", "relative_intensity": 0, "raman_active": false, "kinetic_energy": "La 40%, Se 40%, P 19%", "motion": "stretches La–Se"}, {"frequency_cm-1": 124, "symmetry": "A2g", "relative_intensity": null, "raman_active": false, "kinetic_energy": "Se 41%, La 34%, P 24%"}, {"frequency_cm-1": 129, "symmetry": "Eu (⊥ c)", "relative_intensity": 8, "raman_active": false, "kinetic_energy": "Se 74%, La 18%", "motion": "bends P₂Se₆ groups"}, {"frequency_cm-1": 132, "symmetry": "Eg", "relative_intensity": null, "raman_active": true, "kinetic_energy": "Se 82%", "motion": "bends P₂Se₆ groups"}, {"frequency_cm-1": 136, "symmetry": "A1u", "relative_intensity": null, "raman_active": false, "kinetic_energy": "Se 98%", "motion": "bends P₂Se₆ groups"}, {"frequency_cm-1": 144, "symmetry": "A1g", "relative_intensity": null, "raman_active": true, "kinetic_energy": "Se 98%", "motion": "bends P₂Se₆ groups"}, {"frequency_cm-1": 149, "symmetry": "Eu (⊥ c)", "relative_intensity": 4, "raman_active": false, "kinetic_energy": "Se 91%", "motion": "bends P₂Se₆ groups"}, {"frequency_cm-1": 154, "symmetry": "Eg", "relative_intensity": null, "raman_active": true, "kinetic_energy": "Se 94%", "motion": "bends P₂Se₆ groups"}, {"frequency_cm-1": 164, "symmetry": "Eu (⊥ c)", "relative_intensity": 21, "raman_active": false, "kinetic_energy": "Se 78%, La 18%", "motion": "bends P₂Se₆ groups"}, {"frequency_cm-1": 166, "symmetry": "Eg", "relative_intensity": null, "raman_active": true, "kinetic_energy": "Se 77%, La 21%", "motion": "bends P₂Se₆ groups"}, {"frequency_cm-1": 196, "symmetry": "A2u (∥ c)", "relative_intensity": 2, "raman_active": false, "kinetic_energy": "Se 74%, La 19%", "motion": "bends P₂Se₆ groups"}, {"frequency_cm-1": 198, "symmetry": "A2g", "relative_intensity": null, "raman_active": false, "kinetic_energy": "Se 74%, La 21%", "motion": "stretches La–Se"}, {"frequency_cm-1": 215, "symmetry": "A1g", "relative_intensity": null, "raman_active": true, "kinetic_energy": "Se 95%", "motion": "stretches P–P"}, {"frequency_cm-1": 217, "symmetry": "A1u", "relative_intensity": null, "raman_active": false, "kinetic_energy": "Se 96%", "motion": "stretches P–P"}, {"frequency_cm-1": 303, "symmetry": "A2u (∥ c)", "relative_intensity": 3, "raman_active": false, "kinetic_energy": "P 59%, Se 40%", "motion": "stretches P–Se symmetrically"}, {"frequency_cm-1": 304, "symmetry": "A2g", "relative_intensity": null, "raman_active": false, "kinetic_energy": "P 59%, Se 40%", "motion": "stretches P–Se symmetrically"}, {"frequency_cm-1": 431, "symmetry": "Eu (⊥ c)", "relative_intensity": 100, "raman_active": false, "kinetic_energy": "P 81%, Se 19%", "motion": "stretches P–Se antisymmetrically"}, {"frequency_cm-1": 435, "symmetry": "Eg", "relative_intensity": null, "raman_active": true, "kinetic_energy": "P 81%, Se 19%", "motion": "stretches P–Se antisymmetrically"}, {"frequency_cm-1": 442, "symmetry": "Eu (⊥ c)", "relative_intensity": 0, "raman_active": false, "kinetic_energy": "P 85%", "motion": "stretches P–Se antisymmetrically"}, {"frequency_cm-1": 445, "symmetry": "Eg", "relative_intensity": null, "raman_active": true, "kinetic_energy": "P 85%", "motion": "stretches P–Se antisymmetrically"}, {"frequency_cm-1": 452, "symmetry": "A1g", "relative_intensity": null, "raman_active": true, "kinetic_energy": "P 93%", "motion": "stretches P–Se symmetrically"}, {"frequency_cm-1": 456, "symmetry": "A1u", "relative_intensity": null, "raman_active": false, "kinetic_energy": "P 94%", "motion": "stretches P–Se symmetrically"}]}}, "ground_state": {"method": "r²SCAN+rVV10", "program": "dft", "energy_above_hull_meV_per_atom": 53, "magnetic_order": "none"}, "notes_on_the_results": {"notes": ["No line or strength counts as a value, since the structure is unstable.", "The Born charges, as means over directions and each element's atoms, are 1.31 for Ag, 3.65 for La, 2.05 for P and −1.51 for Se. A line's dipole needn't follow from the mean Born charges, since their principal values run from 0.88 to 1.53 for Ag, from 1.95 to 4.50 for La, from 0.53 to 2.82 for P and from −2.65 to −0.61 for Se.", "An imaginary frequency means that in r²SCAN+rVV10 the crystal would distort along that vibration. Moving the atoms along the vibration at 29i cm⁻¹ would lower the space group to P-3."]}, "run_times": {"this_property": ["r²SCAN+rVV10 finite-difference Γ-point phonons with their ground state (20 atoms, 32 k-points): 2.0 min on 16 vCPUs (Intel Xeon).", "r²SCAN DFPT permittivity and Born charges with their ground state (20 atoms, 32 k-points, further k-points of its own for the field's response): 79 s on 16 vCPUs (Intel Xeon).", "Together these used 54 vCPU-minutes."]}}